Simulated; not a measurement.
{"film": "amorphous In–Ga–Zn oxide (In:Ga:Zn = 1:3:2)", "defect": "an added N₂ molecule", "series": "N₂ molecules in amorphous In–Ga–Zn oxide (In:Ga:Zn = 1:3:2), from site to site", "method": "Plane-wave PAW DFT in our DFT code, at the one k-point (¼, ¼, ¼) and at the film's own fixed lattice. r²SCAN found the structures, with the middle of a smooth cutoff at 330 eV in the searches and then at 540 eV. HSE06, DD-PBE0 and HISS are single points at those structures, at 510 eV. DD-PBE0 has 1/ε∞ = 0.294 of exact exchange, by the film's calculated ε∞, and HISS is a double range-separated hybrid. An even number of electrons was relaxed without spin, and then tested for a lower magnetic state in r²SCAN, but not in the hybrids. \"HSE06, relaxed\" is no single point, but has each structure converged again in HSE06. At each charge DFT relaxed starting structures about the site. Where a first round of those gave a form of the wanted sort, with an even number of electrons, a learned potential proposed more. The lowest form of that sort was taken, which needn't be the lowest in the cell. Where hops were searched, it then settled, step by step, into any lower minimum that it reaches with its charge kept, either over less than 0.2 eV or, if that minimum is no hop away, by a way no higher than its lowest hop. The film wasn't annealed about it. Only whole, neutral N₂ was searched. The first starts lay within about 3.5 Å of the chosen O, and were followed wherever they relaxed to. No dispersion correction was added, which would lower a molecule's energy in the film. Its turning and rattling are treated as harmonic vibrations, which is crude in a wide void. A formation energy counts from the free molecule at rest. The edges are from a 2×2×2 mesh through Γ. Electrons that spread over more than a quarter of the atoms are the band's, and give no value. Atoms' charges and spins, lengths and harmonic wavenumbers are r²SCAN's, the last with all but the defect's own atoms held. A free energy adds the ideal gases, those atoms' modes and an O₂'s spin states, less the chosen O's three modes for each O of the film that those atoms include or replace, and no other change in the film's vibrations or edges. To see whether the glass itself had relaxed, each of r²SCAN's forms was undone and relaxed, which can miss a gain. A form one hop away wasn't, and may include one. It's the end of a hop that was recorded, and others may end lower. In, Ga and Zn count as bonded to O, F or N within 2.65, 2.35 and 2.5 Å, and to Cl within 0.35 more. Two anions are bonded within 2.1 Å, or 2.3 with Cl. A metal's count of O leaves out an added O₂. Its bond to O is broken or made if it passes that length by 0.15 Å on both sides. Coordinates are in Å from the middle of the defect's anions, or from the O that has most of a lone hole, as are a form's distances to the chosen site and to other forms. The film's change leaves out any atom that is added or taken out, with its bonds.", "film's_making": "The film is modelled by 8 cubic, periodic and stoichiometric cells of 168 atoms, with no surface and no hydrogen of their own. A learned potential cooled each from a melt, at 10 K/ps from 1,900 to 700 K, at no pressure. r²SCAN relaxed the cells to zero pressure, though a cube keeps a shear stress of about 1 GPa, and aged them: it put a vacancy (neutral, and +2) or a proton at each O, or a hydride beside each metal atom, relaxed, undid that and relaxed again, and kept any form that was over 0.04 eV lower with no O–O or metal–metal bond. A wider search can still find lower ones. A sputtered or ALD film isn't made so, and its structure may differ.", "known_errors": "At 30 sites of ten such defects in three compositions, r²SCAN's search was repeated with up to twice the starts and other random shakes. Of their 55 forms, 51 kept their energy within 0.05 eV. The other four differed by 0.3 to 0.5 eV (20 to 35% of r²SCAN's mean gap), two each way, so a search can miss a lower form. In cells four times as large, relaxed again in r²SCAN at the lower cutoff and with no new search, 55 formation energies moved by 0.13 eV, and 39 levels by 0.12 (root mean squares; both about 9% of that gap). Those of charged added O, of two holes and of two trapped electrons moved by up to 0.5. At the same structures, 16 r²SCAN levels differed in VASP by 0.04 eV, and 47 formation energies by 0.08 (root mean squares; 3 and 6% of that gap).", "lab_check": "No energy or level of this defect in an amorphous film was compared with a measurement, so those and their trends with composition are unchecked.", "cell": {"atoms": "In12 Ga36 Zn24 O96", "side_Å": 12.92, "film's_density_g/cm³": 5.48}, "site": "cell 4, site 124, an O that was chosen beside its cell's widest void", "cell's_gap_eV": {"r²SCAN": 1.77, "HSE06": 2.94, "DD-PBE0": 4.08, "HISS": 3.84, "HSE06, relaxed": 2.99}, "charges": [{"charge": "0", "starting_structures": "27", "it_is": "an N₂ molecule", "bonds": ["N–N at 1.094 Å"], "its_anions": [{"atom": "N", "its_metals_(and_how_many_O_each_has)": "none", "Bader_charge_e": -0.05}, {"atom": "N", "its_metals_(and_how_many_O_each_has)": "none", "Bader_charge_e": -0.03}], "from_the_chosen_site_Å": 2.83, "film's_change": {"furthest_move": "O by 0.15 Å"}, "atoms_within_3.5_Å_xyz": "N -0.16 -0.06 -0.52; N 0.16 0.06 0.52; O 0.30 2.84 -0.17; O -1.61 -1.70 1.68; O 2.25 -1.78 -0.46; O -1.62 1.42 1.96; O 1.55 1.09 -2.34; O -2.04 -1.83 -1.32; In 2.86 0.13 -1.03; Zn -2.39 -0.10 -1.97; O 2.77 1.20 0.81; O 1.50 -1.42 2.49; Ga -1.11 2.90 0.98; Zn -2.93 -0.04 1.53; O -1.17 1.02 -3.05; Ga -0.30 -1.76 2.94; In 0.04 2.57 -2.32; Zn 2.33 0.40 2.57; O -3.40 0.69 -0.41", "its_own_atoms'_wavenumbers_cm⁻¹": [2395, 257, 232, 192, 138, 103], "formation_energy_eV": {"r²SCAN": 0.66, "HSE06": 1.03, "DD-PBE0": 1.0, "HISS": 0.93, "HSE06, relaxed": 1.03}, "to_add_for_a_free_energy_eV": {"against": "1 bar of N₂", "100 °C": 0.59}}], "note_on_the_runs": "A run of rough relaxations has up to four, with the time of all and the steps of the longest.", "run_times": ["rough r²SCAN relaxations of a search, in our DFT code, 8 runs (168 to 170 atoms): 66 to 2,110 s each on 4 vCPUs (AMD EPYC, Intel Xeon).", "relaxations with a learned potential, and not DFT (170 atoms): 7 s on one shared H100.", "r²SCAN relaxation and single point, in our DFT code (170 atoms): 223 s on 8 vCPUs (AMD EPYC).", "single points in HSE06, DD-PBE0, HISS, with the search for lower states, in our DFT code (170 atoms): 42 s on one H100.", "HSE06 relaxation and single point, in our DFT code (170 atoms): 24 s on one H100.", "r²SCAN force constants by finite differences, in our DFT code, 2 runs (168 to 170 atoms): 603 to 1,216 s each on 8 vCPUs (Intel Xeon).", "the molecule N₂ in each method, with its modes, in our DFT code (2 atoms): 301 s on 8 vCPUs (Intel Xeon).", "rough r²SCAN relaxations of a search, in our DFT code (168 atoms): 7 s on one H200.", "r²SCAN relaxation and single point, in our DFT code (168 atoms): 17 s on one H200.", "single points in HSE06, DD-PBE0, HISS, with the search for lower states, in our DFT code (168 atoms): 49 s on one H200.", "HSE06 relaxation and single point, in our DFT code (168 atoms): 21 s on one H200.", "single points in r²SCAN, HSE06, DD-PBE0, HISS, with the search for lower states, in our DFT code (168 atoms): 129 s on one H200.", "single points in HSE06, with the search for lower states, in our DFT code (168 atoms): 38 s on one H200."]}